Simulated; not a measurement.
{"formula": "Zr5SnSb2", "space_group": "I4/mcm", "property": "plasma frequency and Fermi velocity", "method": {"name": "r²SCAN", "program": "The DFT code and BoltzTraP2 26.3.1", "known_error": "In our tests on 28 metals, its plasma frequencies missed the measured ones by 13% in the median and were mostly too high, most of all in the magnets Fe and FeSn, at 1.7 and 2.6 times the measured."}, "notes": ["BoltzTraP2 interpolated the bands from 1170 irreducible k-points. The sums over the Fermi surface are at 300 K, without spin–orbit coupling. The plasma frequency is Drude's, unscreened. All electrons are taken to have one mean free path λ, which isn't calculated. Correlations that make electrons heavier are left out."], "values": {"plasma_frequency_eV": 2.4, "rms_fermi_velocity_1e5_m_per_s": 2.4, "resistivity_times_mean_free_path_1e-16_ohm_m2": 23.9, "lowest_plasma_frequency_eV": 1.86, "highest_plasma_frequency_eV": 3.21, "resistivity_times_mean_free_path_along_best_axis_1e-16_ohm_m2": 15.2, "resistivity_times_mean_free_path_along_worst_axis_1e-16_ohm_m2": 33.4}, "structure": {"cell": {"a": 11.213, "c": 5.675}, "sites": [["Zr", "4b", 0, 0.5, 0.25], ["Zr", "16k", 0.0771, 0.2216, 0], ["Sn", "4a", 0, 0, 0.25], ["Sb", "8h", 0.1634, 0.6634, 0]], "relaxed_in": "r²SCAN", "starting_structure": "a guess, made by putting other elements into another crystal's structure, and relaxing or resizing it with learned potentials"}, "ground_state": {"method": "r²SCAN", "program": "dft", "energy_above_hull_meV_per_atom": 17, "magnetic_order": "none"}, "notes_on_the_results": {"notes": ["The plasma frequency is 1.86 eV in the ab plane and 3.21 along c, with a root mean square of 2.40. On their own k-mesh, these sums have 0.85 states per eV and atom at the Fermi level.", "The resistivity times λ is 33.4 × 10⁻¹⁶ Ω m² in the ab plane and 15.2 along c, with a harmonic mean of 23.9."]}, "run_times": {"this_property": ["r²SCAN single point with band energies, 9 runs (16 atoms, 160 k-points): from 11 s (bands at 36 k-points) to 82 s (bands at 1,170 k-points) on 16 vCPUs (AMD EPYC), summing to 5.5 min.", "BoltzTraP2, band interpolation and Boltzmann transport, 5 runs (16 atoms, 8 bands): from 3 s (36 irreducible k-points) to 10 s (1,170 irreducible k-points) on 4 vCPUs (AMD EPYC), summing to 24 s.", "Together these used 90 vCPU-minutes."]}}